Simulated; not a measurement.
{"formula": "La3PdGe3", "space_group": "C2/m", "property": "Bader charges", "method": {"name": "r²SCAN, with Bader's analysis of the density", "program": "our DFT code", "known_error": "In our tests on over 100 crystals, our DFT code's and VASP's mean charges of an element differed by 0.01 e in the median, and by about 0.3 e at most, in perchlorates, where our DFT code's match a calculation with all the electrons."}, "notes": ["Sites are numbered by element in the order of the structure's list, and are given only where an element's atoms differ by 0.05 e or more.", "A Bader charge is not an oxidation state: in a salt it's usually smaller, and in an alloy it also counts how the atoms share the space.", "Our own script averages the atoms' charges, and gives any maximum of the density on a bond between two like atoms of a non-metal or metalloid to those atoms.", "Electrons between the atoms, as in an electride, count as an atom's unless the density has a maximum there.", "The remaining notes are on the crystal's structure and ground state.", "r²SCAN can give a metal moments that are too large, or that the real one lacks, and can choose the wrong order."], "caution": "The crystal's structure or ground state is in some doubt; see the notes after the results.", "values": {"mean_charges_e": {"La": 1.4, "Pd": -0.94, "Ge": -1.09}, "charges_of_unlike_sites_e": {"La1": 1.57, "La2": 1.24, "La3": 1.39, "Ge1": -0.82, "Ge2": -1.24, "Ge3": -1.2}, "mean_basin_volumes_Å3": {"La": 24.3, "Pd": 23.9, "Ge": 26.9}}, "structure": {"cell": {"a": 11.266, "b": 4.471, "c": 15.242, "beta": 112.36}, "sites": [["La", "4i", 0.0858, 0, 0.3993], ["La", "4i", 0.1019, 0, 0.9245], ["La", "4i", 0.2624, 0, 0.223], ["Pd", "4i", 0.2197, 0, 0.6313], ["Ge", "4i", 0.3867, 0, 0.4414], ["Ge", "4i", 0.3894, 0, 0.925], ["Ge", "4i", 0.4473, 0, 0.773]], "relaxed_in": "r²SCAN", "starting_structure": "a guess, made by putting other elements into a known structure and scaling its cell"}, "ground_state": {"method": "r²SCAN", "program": "our DFT code", "energy_above_hull_meV_per_atom": 10, "magnetic_order": "antiferromagnetic", "kind_of_order_is_decided_in_this_method": false}, "notes_on_the_results": {"notes": ["The remaining notes are on the crystal's structure and ground state.", "The crystal's relaxation moved far from the starting structure.", "The magnetic order is undecided, since the lowest states are too close to rank with confidence."]}, "run_times": {"this_property": ["Our DFT code, r²SCAN single point with Bader charges (28 atoms, 192 k-points, spin-polarised): 4.2 min on 16 vCPUs (AMD EPYC)."]}}